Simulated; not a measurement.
{"reaction": "Sc(MeCp)3 + N2H4 → Sc(NH2NH)(MeCp)2 + MeCpH", "what": "Protolysis in the gas: the NH2NH of N2H4 takes the place of MeCp on Sc, and that leaves with its H.", "abbreviations": {"MeCpH": "1-methylcyclopentadiene, C6H8", "MeCp": "methylcyclopentadienyl, C6H7"}, "about": "One reaction of two uncharged molecules in the gas. The first is a precursor for atomic layer or chemical vapour deposition, a fragment of one or the product of its earlier exchanges, and the other a co-reactant, etchant, by-product or radical that it may meet. Such reactions run where doses overlap, and are only analogues of those on a surface. The reaction was listed by rule, so the same pair may react faster in another way, and its molecules may never have been made. Each is taken as a monomer, though some, such as BH3 and many of Al's, dimerise. Formulas show which atoms are joined, and no multiple bonds.", "method": {"program": "PySCF 2.15.1, in Gaussian basis sets with density fitting. Elements beyond Kr have scalar-relativistic core potentials, and lighter ones no relativity.", "search": "The learned potential OrbMol-v2 searched each molecule's shapes, conformers and spins. It sought the path from random guesses with the bonds half made, and by drawing the free molecules together, and followed each saddle down on both sides. Isomers of one complex are taken to interconvert freely.", "structures": "The lowest few forms of each molecule and the lowest path's saddles were relaxed in ωB97X-D3(BJ), in def2-TZVP with def2-SVP on C and H. So were that path's intermediates, and the reactants' complex and the deepest one where the potential binds them by over 34 kJ/mol, in one whole spin. That functional also gave the harmonic vibrations (by finite differences), the dipoles, the Mayer bond orders and the Hirshfeld charges, whose free atoms are spherical, spin-restricted Hartree–Fock ones.", "energies": "Single points on those structures in def2-TZVPD, with no counterpoise correction. ωB97M-V is the main method, and each molecule has the spin that is lowest in it. Open shells are unrestricted, and so is a singlet saddle, pair's complex or molecule with a partly filled d shell, where ωB97X-D3(BJ) finds that lower. Those states were tested for stability only in that functional, from which the others start. The d⁰ molecules of Cr, Ru and Os were tested too, unless a doubt says otherwise, but are taken as open shells only where all four functionals prefer that by 8 kJ/mol or more, since exact exchange favours it. Other singlet molecules are restricted and untested. r²SCAN has no exact exchange, and usually puts barriers too low. Spin–orbit coupling is left out, but for the levels of free O, OH and halogen atoms, which are from separate first-order PBE0 runs in our DFT code.", "thermal_terms": "Ideal gases at 1 bar, of rigid rotors with unscaled harmonic vibrations, each in one conformer. The entropy of modes under about 100 cm⁻¹ is damped by Grimme's formula. All the methods share these terms.", "rates": "Transition-state theory from the free reactants over each saddle, with Eckart's tunnelling. That is in series with their meeting, as hard spheres 5 Å across, and with the products' parting, by detailed balance with such a meeting (or for a single product, with its falling apart at kT/h). They're forward rates, in the limit of high pressure, with any complex in a steady state. An error of 10 kJ/mol changes one eightfold at 300 °C. The shared entropies' error can be tenfold too, and isn't in the spread."}, "known_errors": ["Against measurements on small molecules, ωB97M-V missed three of our five marks. Its reaction enthalpies are off by 7 kJ/mol on average (8%) in 27 cases with no transition metal, which passed, and by 20 (24%) in 14 with one, which missed. Its 16 rates of abstraction are off threefold on average, which passed. Its 12 other rates are off twentyfold, and their changes between like cases by 106%, which missed. The worst are its only two of transition metals: Ti(NMe2)4 with NH3 is ten million times too slow, for no known reason, and Fe(CO)4 with H2, which changes spin, 20,000 times too fast. Its 20 activation energies are off by 7 kJ/mol (42%), which missed. In that order CCSD(T), which lacks that Ti case, is off by 6%, 16%, elevenfold, eightfold and 21%. Four more cases have no calculated rate. Nearly all the rates are of silanes and germanes, and none is of Mo, W, Ru, Rh or Ir, nor of an exchange between centres, a silylation, an addition to an oxo or a transfer of O.", "In 47 random cases with a rate, most of them small, a separate search from other random starts gave one over ten times higher in 1 (2%), by 300,000 times, and over ten times lower in 2.", "DFT refines only the potential's lowest saddle for a stage, unless that fails. "], "molecules": {"Sc(MeCp)3": {"spin": "singlet", "reacting_bonds": ["Sc–C 2.50 Å, order 0.35; summed over that group's 5 donor atoms, 1.63"], "charges_e": ["Sc +0.42"], "dipole_D": 0.89, "symmetry_number": 3}, "N2H4": {"spin": "singlet", "reacting_bonds": ["H–N 1.02 Å, order 0.99"], "dipole_D": 2.04, "symmetry_number": 2}, "Sc(NH2NH)(MeCp)2": {"spin": "singlet", "reacting_bonds": ["Sc–N 2.07 Å, order 0.84; summed over that group's 2 donor atoms, 1.35"], "charges_e": ["Sc +0.40"], "dipole_D": 2.5, "symmetry_number": 1}, "MeCpH": {"spin": "singlet", "reacting_bonds": ["H–C 1.11 Å, order 0.92"], "dipole_D": 0.74, "symmetry_number": 1}}, "reaction_enthalpy_at_298_K_kJ_mol": {"ωB97M-V": -21.1, "PW6B95-D3(BJ)": -8.1, "PBE0-D3(BJ)": -19.1, "r²SCAN-D4": -28.9, "range": "20.8 kJ/mol, 108% of their mean size", "signs": "agree"}, "of_which_zero_point_kJ_mol": -3.5, "reaction_entropy_at_298_K_J_mol_K": 15.6, "ωB97M-V_reaction_free_energy_at_1_bar_kJ_mol": {"100 °C": -27.7, "200 °C": -30.5, "300 °C": -33.4, "400 °C": -36.6}, "paths": [{"whole_spin": "singlet", "tries": 280, "path": "The lowest found. A lower one may exist.", "stages": [{"imaginary_mode_cm-1": "1326i", "enthalpy_over_the_free_reactants_at_298_K_kJ_mol": {"ωB97M-V": 21.2, "PW6B95-D3(BJ)": 24.2, "PBE0-D3(BJ)": 7.9, "r²SCAN-D4": -7.4, "range": "31.6 kJ/mol, 208% of their mean size", "signs": "differ"}, "of_which_zero_point_kJ_mol": -10.4, "entropy_at_298_K_J_mol_K": -184.6, "parting": ["Sc–C 2.97 Å, order 0.19; summed over that group's 5 donor atoms, 0.32", "H–N 1.36 Å, order 0.32"], "forming": ["Sc–N 2.15 Å, order 0.64; summed over that group's 2 donor atoms, 1.10", "H–C 1.37 Å, order 0.53"], "charge_on_the_first_reactants_atoms_e": -0.1, "structure_Å": "Sc 0.00 0.00 0.00; C -2.77 1.57 -1.63; H -3.86 1.74 -1.59; H -2.31 2.51 -1.94; H -2.58 0.81 -2.42; C -2.26 1.11 -0.29; C -2.48 -0.15 0.29; H -3.01 -0.98 -0.18; C -1.92 -0.15 1.60; H -1.95 -0.97 2.32; C -1.34 1.11 1.82; H -0.84 1.43 2.73; C -1.52 1.89 0.64; H -1.19 2.92 0.50; C 1.20 -1.48 -3.05; H 1.98 -0.71 -3.15; H 0.32 -1.17 -3.63; H 1.60 -2.39 -3.53; C 0.84 -1.75 -1.62; C 1.73 -1.72 -0.51; H 2.78 -1.40 -0.54; C 1.03 -2.14 0.64; H 1.44 -2.22 1.65; C -0.30 -2.44 0.26; H -1.09 -2.79 0.91; C -0.42 -2.17 -1.13; H -1.32 -2.30 -1.73; C 4.90 1.63 0.05; H 5.44 0.67 0.10; H 4.70 1.85 -1.01; H 5.58 2.42 0.41; C 3.63 1.58 0.86; C 3.13 0.50 1.55; H 3.60 -0.49 1.62; C 1.86 0.87 2.15; H 1.26 0.24 2.81; C 1.62 2.20 1.85; H 0.78 2.81 2.18; C 2.65 2.66 0.93; H 2.89 3.71 0.77; N 0.29 1.25 -1.85; H 0.51 0.93 -2.78; H -0.12 2.18 -1.91; N 1.44 1.26 -0.99; H 1.95 2.20 -0.15; H 2.22 0.85 -1.47"}], "lowest_complexes_found": [{"what": "the reactants' complex", "enthalpy_over_the_free_reactants_at_298_K_kJ_mol": {"ωB97M-V": -60.4, "PW6B95-D3(BJ)": -53.0, "PBE0-D3(BJ)": -64.2, "r²SCAN-D4": -66.6, "range": "13.6 kJ/mol, 22% of their mean size", "signs": "agree"}, "entropy_at_298_K_J_mol_K": -164.6, "parting": ["Sc–C 2.43 Å, order 0.55; summed over that group's 5 donor atoms, 0.79", "H–N 1.03 Å, order 0.89"], "forming": ["Sc–N 2.31 Å, order 0.52; summed over that group's 2 donor atoms, 0.56", "H–C 2.28 Å, order 0.06"], "charge_on_the_first_reactants_atoms_e": -0.17}]}], "rates": {"°C": [100, 200, 300, 400], "log10_rate_constant_cm3_per_molecule_and_s": {"ωB97M-V": [-18.5, -17.8, -17.3, -16.9], "PW6B95-D3(BJ)": [-18.9, -18.1, -17.6, -17.1], "PBE0-D3(BJ)": [-16.7, -16.4, -16.1, -15.8], "r²SCAN-D4": [-15.0, -15.0, -14.9, -14.8], "range": [3.9, 3.1, 2.7, 2.3]}, "ωB97M-V_log10_chance_per_collision": [-9.1, -8.5, -8.0, -7.6], "ωB97M-V_limited_at_300_°C_by": "a saddle", "ωB97M-V_tunnelling_factor_at_the_highest_saddle": [3.2, 2.1, 1.7, 1.5]}, "run_times": ["search over shapes, conformers and spins, with the learned potential OrbMol-v2, 2 runs (32 to 40 atoms): 293 to 339 s each on 16 vCPUs (AMD EPYC).", "ωB97X-D3(BJ) relaxations and vibrations, and single points in four functionals, in PySCF, 2 runs (32 to 40 atoms): 4,999 to 10,749 s each on 16 vCPUs (AMD EPYC, Intel Xeon).", "search over shapes, conformers and spins, with the learned potential OrbMol-v2, 2 runs (6 to 14 atoms): 16 to 27 s each on 4 vCPUs (AMD EPYC).", "ωB97X-D3(BJ) relaxations and vibrations, and single points in four functionals, in PySCF, 2 runs (6 to 14 atoms): 35 to 354 s each on 4 vCPUs (AMD EPYC).", "search for a reaction's path, with the learned potential OrbMol-v2 (46 atoms): 3,544 s on 16 vCPUs (Intel Xeon).", "ωB97X-D3(BJ) saddle search and vibrations, and single points in four functionals, in PySCF (46 atoms): 16,233 s on 32 vCPUs (AMD EPYC).", "ωB97X-D3(BJ) relaxation of a complex, its vibrations, and single points in four functionals, in PySCF (46 atoms): 17,222 s on 32 vCPUs (Intel Xeon).", "search for a reaction's path, with the learned potential OrbMol-v2 (46 atoms): 8,303 s on 32 vCPUs (AMD EPYC)."]}